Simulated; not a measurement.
{"material": "amorphous Ge₂₀As₁₀Se₇₀", "family": "chalcogenide glasses", "design": {"Ge": 20, "As": 10, "Sb": 0, "Si": 0, "Ga": 0, "chalcogens": {"Se": 100}}, "nominal_atomic_percent": {"Ge": 20, "As": 10, "Se": 70.0}, "method": "One small cell of this glass, which a learned potential quenched from the melt. r²SCAN-D3 in the DFT code relaxed the atoms without spin, in a cell whose volume the potential had set, and HSE06 was run on the result. A gap lies between a cell's highest filled and lowest empty levels at Γ. The gap without tail states leaves about four orbitals per hundred atoms out of each band. The formation energy is from the elements' crystals, with no correction. The quench is many orders of magnitude faster than any real melt's, and the glass has no hydrogen or pores, so a deposited film may be denser or lighter. This composition may crystallise or unmix when it is really melted. In tests r²SCAN-D3 lowered the potential's resting cells by 20 to 75 meV/atom, so the potential's structures are approximate.", "check_against_measurements": "None of these values has been checked against measurements.", "atoms_in_the_cell": {"As": 8, "Ge": 16, "Se": 56}, "shows_crystalline_order": false, "formation_energy_ev_per_atom": -0.125, "r2scan_gap_ev": 0.988, "r2scan_gap_without_tail_states_ev": 1.792, "hse06_gap_ev": 1.547, "hse06_gap_without_tail_states_ev": 2.36, "relaxation": {"converged": true, "steps": 20, "energy_change_ev": -1.904, "largest_force_left_ev_per_angstrom": 0.038}, "structure_from_the_learned_potential": {"cubic_cell_side_angstrom": 13.726, "positions_angstrom": {"As": [[8.108, 10.623, 4.078], [5.438, 3.893, 11.299], [1.898, 7.264, 11.717], [11.298, 3.788, 2.12], [10.251, 13.482, 2.911], [0.378, 13.375, 11.065], [10.14, 7.046, 0.23], [4.309, 6.467, 4.172]], "Ge": [[4.334, 0.995, 3.203], [4.117, 9.489, 10.231], [5.41, 0.528, 13.145], [3.741, 8.99, 2.361], [1.194, 6.017, 1.956], [8.234, 4.501, 9.195], [10.726, 4.336, 5.15], [11.268, 0.272, 9.22], [2.71, 1.863, 5.6], [1.978, 12.168, 2.418], [10.854, 9.199, 5.855], [0.605, 1.539, 7.833], [7.184, 7.9, 2.002], [13.176, 5.391, 13.137], [10.668, 6.822, 7.74], [6.817, 11.722, 10.709]], "Se": [[0.884, 1.846, 10.153], [7.773, 3.316, 11.216], [10.968, 1.623, 11.156], [8.867, 2.754, 7.694], [12.038, 1.4, 7.273], [5.067, 1.868, 5.337], [8.872, 11.248, 9.563], [13.439, 7.398, 0.705], [4.121, 8.818, 4.682], [3.926, 12.4, 13.343], [2.19, 2.056, 3.286], [0.535, 8.062, 4.869], [12.253, 8.793, 3.929], [10.594, 8.487, 12.011], [9.209, 8.902, 2.777], [10.613, 5.794, 3.286], [7.463, 13.28, 12.404], [9.932, 11.354, 5.516], [9.109, 7.583, 6.134], [8.287, 12.227, 2.294], [4.921, 3.869, 8.928], [10.851, 4.904, 12.931], [5.782, 1.732, 1.462], [0.409, 5.514, 10.976], [0.73, 5.778, 4.266], [5.765, 9.745, 1.428], [4.572, 10.566, 8.162], [7.75, 6.722, 13.725], [8.447, 3.882, 5.669], [1.737, 9.955, 1.582], [4.315, 1.772, 11.448], [11.058, 10.37, 13.202], [3.585, 6.603, 1.693], [9.043, 13.384, 8.605], [4.057, 12.371, 3.562], [0.559, 9.037, 10.791], [6.65, 6.302, 3.728], [13.717, 12.686, 3.682], [5.213, 12.604, 9.166], [12.699, 12.147, 9.5], [2.059, 13.561, 0.455], [0.761, 3.961, 0.81], [2.244, 10.608, 11.248], [6.077, 9.639, 11.551], [12.359, 0.378, 12.587], [1.577, 3.488, 6.858], [11.928, 8.847, 7.94], [9.813, 6.164, 9.829], [3.567, 7.196, 9.958], [6.336, 5.62, 8.313], [12.067, 5.089, 6.959], [9.028, 2.967, 1.874], [12.123, 12.174, 2.021], [1.915, 13.632, 6.717], [11.918, 2.552, 4.154], [9.87, 1.034, 0.864]]}}, "structure_relaxed_by_dft": {"cubic_cell_side_angstrom": 13.726, "positions_angstrom": {"As": [[7.881, 10.518, 4.113], [5.268, 3.785, 11.497], [1.758, 7.505, 11.489], [11.381, 3.516, 2.236], [10.368, 12.936, 2.571], [0.866, 0.143, 11.208], [10.17, 7.153, 0.347], [4.296, 5.951, 3.913]], "Ge": [[4.379, 1.132, 3.116], [4.057, 9.631, 10.054], [5.503, 0.402, 13.219], [3.735, 8.86, 2.512], [1.062, 5.964, 1.831], [8.101, 4.56, 9.39], [10.892, 4.126, 5.345], [11.491, 0.304, 9.384], [2.8, 2.062, 5.474], [1.875, 12.322, 2.593], [10.753, 9.048, 5.818], [0.737, 1.667, 7.758], [7.224, 7.704, 1.997], [13.136, 5.597, 12.959], [10.569, 6.761, 7.781], [6.8, 11.822, 10.612]], "Se": [[1.237, 2.188, 9.977], [7.682, 3.432, 11.434], [11.359, 1.902, 11.175], [8.662, 2.71, 8.022], [12.156, 1.316, 7.326], [5.172, 2.118, 5.157], [8.83, 11.142, 9.541], [13.514, 7.539, 0.601], [4.051, 8.207, 4.769], [4.106, 12.262, 13.545], [2.255, 2.19, 3.144], [0.515, 7.914, 4.815], [12.339, 8.962, 4.019], [10.785, 8.773, 12.342], [9.111, 8.835, 2.845], [10.524, 5.466, 3.41], [7.545, 13.244, 12.377], [9.764, 11.174, 5.469], [9.137, 7.3, 5.974], [7.994, 12.372, 2.613], [4.753, 3.869, 9.142], [10.836, 5.055, 13.034], [5.875, 1.81, 1.395], [0.108, 5.906, 10.723], [0.571, 5.654, 4.122], [5.728, 9.502, 1.487], [4.612, 10.78, 8.044], [7.838, 6.773, 13.638], [8.618, 3.653, 5.887], [1.853, 9.989, 1.819], [4.321, 1.559, 11.518], [9.85, 10.68, 13.26], [3.472, 6.547, 1.613], [9.446, 13.129, 8.491], [4.048, 12.561, 3.661], [0.525, 9.392, 10.781], [6.6, 5.818, 3.374], [13.581, 12.755, 3.454], [5.101, 12.763, 9.206], [13.206, 12.475, 9.829], [2.206, 13.468, 0.5], [0.837, 4.078, 0.429], [2.378, 10.678, 11.431], [6.029, 9.707, 11.398], [12.846, 0.913, 12.691], [1.614, 3.656, 6.739], [11.769, 8.811, 7.953], [9.6, 6.333, 9.878], [3.33, 7.422, 9.618], [6.143, 5.686, 8.682], [12.095, 5.061, 7.156], [9.174, 2.623, 2.022], [11.515, 11.336, 1.178], [2.107, 0.103, 6.615], [12.141, 2.423, 4.3], [9.916, 0.792, 0.777]]}}, "run_times": ["a learned potential's quench at 0.5 K/ps in LAMMPS, 4 melts to a run, 4 runs (400 atoms): 5,002 to 6,341 s each on 4 vCPUs (AMD EPYC).", "a learned potential's quench of 6 small cells in LAMMPS (80 atoms): 239 s on 4 vCPUs (AMD EPYC).", "r²SCAN-D3 relaxation, 6 runs (80 atoms): 155 to 652 s each on 16 vCPUs (AMD EPYC).", "r²SCAN-D3 single point, 6 runs (80 atoms): 11 to 17 s each on 16 vCPUs (AMD EPYC, Intel Xeon).", "HSE06 single point, 6 runs (80 atoms): 32 to 48 s each on 16 vCPUs (AMD EPYC)."]}